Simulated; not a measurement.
{"material": "I4₁/amd BaCu₂O₂(112) on P-3m1 AgScSe₂(10-10)", "family": "junctions of semiconductors and insulators", "design": {"substrate": "AgScSe2", "film": "BaCu2O2", "fit": 1}, "method": "One abrupt interface between two stoichiometric slabs in vacuum, at 0 K, with the film strained to the substrate. Indices are on the axes of each space group's standard setting. Each crystal was relaxed beforehand in r²SCAN+rVV10 in VASP. The learned potential PET-MAD ranked its faces and endings, and with D3 chose the arrangement, and but for magnetic metals and some other magnets set the film's thinning and inner displacements and each slab's far face, which DFT holds as they are. r²SCAN+rVV10 in our DFT code (PAW, 480 eV, dipole correction) relaxed up to 6 Å on each side of the interface, and the same atoms of each slab alone, for up to three pairs of endings. The values are those of the pair with the highest work of separation less the cost of its two cuts, which is the potential's less what the bare slabs gain in DFT. Band edges are those of the unstrained bulk crystals in HSE06, plus any spin–orbit shift from r²SCAN in VASP, lined up by the atoms' potentials in each slab's middle, and followed to the interface along any field there.", "check_against_measurements": {"summary": "The valence offsets were compared with published measurements on 103 pairs, whatever face was measured, and the conduction offsets on 40, many of them derived from measured gaps. They were 0.91 and 0.93 eV off (root mean square). Half of the valence offsets were within 0.38 eV, but 19 missed by over 1 eV, and the worst by 3.9 eV. Sorted afterwards, those with a face that is said to be made neutral by a partly filled plane, or with a warning of a field, did no better than predicting no change, and those with a gap of over 6 eV were about 1.2 eV off. The work and the dipole are unchecked. About a fifth of the library was added after this comparison: most of its magnets, ordered alloys and semimetals, every crystal of over 24 atoms, and those with Pr, Nd or a noble gas.", "properties": {"valence offset": {"bar": "missed, with a mean error in a change of 0.92 eV, against a bar of 0.35 and 1.76 for predicting no change", "least_change_taken_as_resolved": "0.95 eV"}, "conduction offset": {"bar": "missed, with a mean error in a change of 0.70 eV, against a bar of 0.35 and 1.42 for predicting no change", "least_change_taken_as_resolved": "0.95 eV"}}}, "known_limit": "Our DFT code often warns that a k-mesh, which is shifted off Γ, lacks the crystal's symmetry. For 107 bulk crystals with that warning, the HSE06 gaps were within 0.1 eV of VASP's. Its effect on the slabs is untested.", "warnings": ["Nothing tests how far the two crystals would react in time, or whether this interface could be grown. Other faces, endings or oxygen contents can give very different values."], "caution": "Some of these results are doubtful; see the notes after them.", "substrate": {"formula": "AgScSe2", "space_group": "P-3m1", "lattice_lengths_A": [3.885, 3.885, 6.591], "face": "(10-10)", "cells_in_the_ending": 1, "outer_planes_before_relaxing": "Se, AgSc at 1.1 Å, Se at 2.2 Å", "on_the_relaxed_bare_face": "each element's outermost atom lies at a depth of 0.0 Å for Se, 1.2 Å for Ag and 1.2 Å for Sc", "hse06_gap_eV": 1.35, "r2scan_rvv10_gap_without_spin_orbit_coupling_eV": 0.91, "spin_orbit_coupling_included": true, "bare_ionisation_energy_eV": 5.8, "bare_electron_affinity_eV": 4.45}, "film": {"formula": "BaCu2O2", "space_group": "I4_1/amd", "lattice_lengths_A": [5.693, 5.693, 10.027], "face": "(112)", "cells_in_the_ending": 1, "outer_planes_before_relaxing": "CuO₂, Ba₂Cu₂ at 1.6 Å (the cut goes through a plane of Cu₂O₄, and leaves it partly filled, with CuO₂)", "on_the_relaxed_bare_face": "each element's outermost atom lies at a depth of 0.0 Å for Cu, 0.0 Å for O and 1.2 Å for Ba", "note": "The lattice lengths are the unstrained crystal's, and the bare levels the strained film's.", "hse06_gap_eV": 2.58, "r2scan_rvv10_gap_without_spin_orbit_coupling_eV": 1.58, "spin_orbit_coupling_included": true, "bare_ionisation_energy_eV": 5.46, "bare_electron_affinity_eV": 2.88}, "fit": "1 cell of BaCu₂O₂(112) on 2 of AgScSe₂(10-10), with [11-1] along [0001], in 51.2 Å² and 116 atoms; the film is strained by +2.5% and −3.5% in the plane and +0.5% along its normal", "values": {"valence_offset_eV": -1.03, "conduction_offset_eV": 0.2, "work_of_separation_J_per_m2": 2.03, "shortest_distance_across_A": 1.9, "interface_dipole_eV": -1.37, "alignment": "straddling (type I), with the lower conduction edge in AgScSe₂ and the higher valence edge in AgScSe₂"}, "standard_errors": {}, "definitions": {"valence_offset_eV": "The film's valence edge less the substrate's.", "conduction_offset_eV": "The film's conduction edge less the substrate's.", "work_of_separation_J_per_m2": "The energy to part the interface into two relaxed slabs, with the film still strained.", "shortest_distance_across_A": "The shortest distance between an atom of the substrate and one of the film.", "interface_dipole_eV": "How far joining raises the film's levels against the substrate's, from where a common vacuum level puts them."}, "search": ["the learned potential PET-MAD, with D3's dispersion, relaxed 32 placings, and has a work of separation of 2.13 J/m² for this one", "AgScSe₂ ends, before relaxing and in one cell of its face, in Se, AgSc at 1.1 Å, Se at 2.2 Å", "BaCu₂O₂ ends, before relaxing and in one cell of its face, in CuO₂, Ba₂Cu₂ at 1.6 Å (the cut goes through a plane of Cu₂O₄, and leaves it partly filled, with CuO₂)"], "other_endings": [], "bonding": "shortest distance across 1.90 Å (O–Sc, the film's atom first); contacts within 1.17 times their covalent radii and 0.7 Å of both atoms' shortest: O–Sc 3.9 per nm² at 1.90–1.93 Å, Cu–Se 3.9 per nm² at 2.27–2.37 Å, Cu–Ag 2.0 per nm² at 2.73 Å, Ba–Se 3.9 per nm² at 3.22–3.26 Å", "structure": {"cell_A": [[0.0, 6.591, 0.0], [-7.77, 0.0, 0.0], [0.0, 0.0, 56.0]], "symbols": "Se Ag Sc Se Se Ag Sc Se Se Ag Sc Se Se Ag Sc Se Se Ag Sc Se Se Ag Sc Se Se Ag Sc Se Se Ag Sc Se Se Ag Sc Se Se Ag Sc Se Se Ag Sc Se Se Ag Sc Se Se Ag Sc Se Se Ag Sc Se O Cu O Ba Ba Cu Cu O O Cu Cu O O Ba Ba Cu Cu O O Cu Cu O O Ba Ba Cu Cu O O Cu Cu O O Ba Ba Cu Cu O O Cu Cu O O Ba Ba Cu Cu O O Cu Cu O O Ba Ba Cu Cu O Cu O", "substrate_atoms": 56, "positions_from_the_learned_potential_A": [[-1.94, 1.6, 7.06], [-3.89, 6.53, 8.3], [-3.89, 2.93, 8.25], [-1.94, 4.68, 9.16], [-3.89, 1.69, 10.54], [-1.94, 6.48, 11.48], [-1.94, 3.29, 11.54], [-3.89, 4.83, 12.65], [-1.94, 1.76, 13.78], [-3.89, 0.0, 14.9], [-3.89, 3.3, 14.9], [-1.94, 4.83, 16.02], [-3.89, 1.76, 17.14], [-1.94, 0.0, 18.26], [-1.94, 3.3, 18.26], [-0.0, 4.83, 19.38], [-1.94, 1.76, 20.51], [-3.89, 0.0, 21.63], [-3.89, 3.3, 21.63], [-1.94, 4.83, 22.75], [-3.89, 1.76, 23.87], [-1.94, 0.01, 24.97], [-1.93, 3.33, 24.97], [-0.01, 4.83, 26.09], [-1.88, 1.89, 27.33], [-3.73, 0.03, 27.98], [-3.82, 3.26, 28.51], [-1.98, 5.02, 29.52], [-5.83, 1.6, 7.06], [-0.0, 6.53, 8.3], [-0.0, 2.93, 8.25], [-5.83, 4.68, 9.16], [-0.0, 1.69, 10.54], [-5.83, 6.48, 11.48], [-5.83, 3.29, 11.54], [-7.77, 4.83, 12.65], [-5.83, 1.76, 13.78], [-7.77, 0.0, 14.9], [-7.77, 3.3, 14.9], [-5.83, 4.83, 16.02], [-7.77, 1.76, 17.14], [-5.83, 0.0, 18.26], [-5.83, 3.3, 18.26], [-3.89, 4.83, 19.38], [-5.83, 1.76, 20.51], [-7.77, 0.0, 21.63], [-7.77, 3.3, 21.63], [-5.83, 4.83, 22.75], [-7.77, 1.76, 23.87], [-5.85, 0.02, 25.01], [-5.84, 3.33, 24.99], [-3.9, 4.81, 26.07], [-5.84, 1.93, 27.31], [-0.01, 0.06, 28.11], [-0.02, 3.37, 28.66], [-5.86, 5.28, 29.59], [-0.08, 0.1, 48.78], [-1.24, 1.45, 48.94], [-2.18, 2.98, 48.86], [-0.45, 4.5, 47.76], [-5.99, 1.05, 47.48], [-2.36, 0.43, 47.19], [-3.18, 2.67, 47.41], [-4.07, 2.49, 45.84], [-1.97, 5.79, 45.83], [-5.04, 4.03, 45.84], [-0.75, 0.6, 45.42], [-5.89, 5.64, 45.89], [-7.74, 2.28, 45.81], [-3.92, 0.37, 44.3], [-1.93, 3.66, 44.35], [-6.76, 2.14, 44.29], [-6.87, 5.4, 44.35], [-0.01, 5.1, 42.78], [-5.85, 1.84, 42.75], [-0.96, 0.07, 42.71], [-4.84, 3.37, 42.72], [-1.9, 1.64, 42.65], [-3.83, 4.9, 42.7], [-7.75, 3.02, 41.13], [-5.82, 6.3, 41.15], [-2.9, 4.66, 41.14], [-2.9, 1.37, 41.14], [-3.9, 1.09, 39.63], [-1.97, 4.42, 39.59], [-4.85, 2.66, 39.56], [-0.96, 5.95, 39.57], [-5.78, 4.22, 39.5], [-7.72, 0.89, 39.55], [-3.86, 5.6, 37.98], [-1.93, 2.29, 38.0], [-6.79, 0.65, 37.99], [-6.79, 3.95, 37.99], [-0.01, 3.68, 36.48], [-5.85, 0.41, 36.44], [-0.96, 5.24, 36.4], [-4.84, 1.94, 36.41], [-1.9, 0.22, 36.34], [-3.83, 3.47, 36.39], [-0.01, 1.6, 34.78], [-5.87, 4.93, 34.88], [-2.86, 3.24, 34.87], [-2.88, 0.02, 34.82], [-3.86, 6.41, 33.3], [-1.87, 3.01, 33.34], [-4.84, 1.34, 33.3], [-0.94, 4.59, 33.27], [-5.84, 2.87, 33.25], [-7.74, 6.13, 33.14], [-3.88, 4.24, 31.99], [-1.91, 1.1, 31.4], [-6.87, 5.77, 31.57], [-6.72, 2.59, 31.66], [-7.72, 2.26, 30.2], [-5.22, 0.9, 30.12], [-3.96, 2.31, 30.18]], "relaxed_positions_A": [[-1.94, 1.6, 7.06], [-3.89, 6.53, 8.3], [-3.89, 2.93, 8.25], [-1.94, 4.68, 9.16], [-3.89, 1.69, 10.54], [-1.94, 6.48, 11.48], [-1.94, 3.29, 11.54], [-3.89, 4.83, 12.65], [-1.94, 1.76, 13.78], [-3.89, 0.0, 14.9], [-3.89, 3.3, 14.9], [-1.94, 4.83, 16.02], [-3.89, 1.76, 17.14], [-1.94, 0.0, 18.26], [-1.94, 3.3, 18.26], [0.0, 4.83, 19.38], [-1.94, 1.76, 20.51], [-3.89, 0.0, 21.63], [-3.89, 3.3, 21.63], [-1.94, 4.83, 22.75], [-3.89, 1.76, 23.87], [-1.95, 0.02, 24.99], [-1.93, 3.33, 24.97], [-0.01, 4.85, 26.08], [-1.89, 1.88, 27.31], [-3.73, 0.02, 28.01], [-3.82, 3.27, 28.49], [-1.97, 5.02, 29.51], [-5.83, 1.6, 7.06], [-0.0, 6.53, 8.3], [-0.0, 2.93, 8.25], [-5.83, 4.68, 9.16], [-0.0, 1.69, 10.54], [-5.83, 6.48, 11.48], [-5.83, 3.29, 11.54], [-7.77, 4.83, 12.65], [-5.83, 1.76, 13.78], [-7.77, 0.0, 14.9], [-7.77, 3.3, 14.9], [-5.83, 4.83, 16.02], [-7.77, 1.76, 17.14], [-5.83, 0.0, 18.26], [-5.83, 3.3, 18.26], [-3.89, 4.83, 19.38], [-5.83, 1.76, 20.51], [-7.77, 0.0, 21.63], [-7.77, 3.3, 21.63], [-5.83, 4.83, 22.75], [-7.77, 1.76, 23.87], [-5.84, 0.03, 25.03], [-5.85, 3.33, 24.98], [-3.9, 4.82, 26.07], [-5.84, 1.92, 27.3], [-0.02, 0.05, 28.12], [-0.01, 3.36, 28.63], [-5.86, 5.28, 29.58], [-0.08, 0.11, 48.77], [-1.24, 1.45, 48.93], [-2.18, 2.98, 48.85], [-0.45, 4.51, 47.75], [-5.99, 1.06, 47.47], [-2.36, 0.44, 47.18], [-3.18, 2.68, 47.4], [-4.07, 2.49, 45.82], [-1.97, 5.8, 45.82], [-5.04, 4.04, 45.83], [-0.75, 0.61, 45.41], [-5.89, 5.65, 45.88], [-7.74, 2.29, 45.8], [-3.92, 0.37, 44.29], [-1.93, 3.67, 44.34], [-6.76, 2.14, 44.28], [-6.87, 5.4, 44.34], [-0.01, 5.11, 42.77], [-5.85, 1.84, 42.74], [-0.96, 0.08, 42.7], [-4.84, 3.37, 42.71], [-1.9, 1.65, 42.64], [-3.83, 4.9, 42.69], [-7.75, 3.02, 41.12], [-5.82, 6.31, 41.14], [-2.9, 4.67, 41.13], [-2.9, 1.38, 41.13], [-3.9, 1.1, 39.62], [-1.97, 4.43, 39.58], [-4.85, 2.66, 39.55], [-0.96, 5.96, 39.56], [-5.78, 4.23, 39.49], [-7.72, 0.9, 39.53], [-3.86, 5.61, 37.97], [-1.93, 2.3, 37.99], [-6.79, 0.66, 37.98], [-6.79, 3.96, 37.98], [-0.01, 3.68, 36.47], [-5.85, 0.42, 36.43], [-0.96, 5.24, 36.39], [-4.84, 1.95, 36.4], [-1.9, 0.22, 36.33], [-3.83, 3.48, 36.38], [-0.0, 1.6, 34.77], [-5.86, 4.93, 34.88], [-2.86, 3.24, 34.86], [-2.89, 0.02, 34.82], [-3.86, 6.4, 33.3], [-1.87, 3.01, 33.33], [-4.84, 1.33, 33.27], [-0.93, 4.58, 33.25], [-5.84, 2.86, 33.25], [-7.75, 6.13, 33.13], [-3.87, 4.23, 31.98], [-1.9, 1.09, 31.39], [-6.85, 5.77, 31.57], [-6.71, 2.58, 31.66], [-7.71, 2.27, 30.18], [-5.23, 0.91, 30.11], [-3.95, 2.31, 30.16]], "largest_force_eV_per_A": 0.024}, "notes_on_the_results": {"warnings": ["BaCu₂O₂'s bare levels, and so the dipole, are those of its partly filled plane, and may be far from a real surface's. So may the line-up, where the crystals hardly bond.", "The joined cell has rearranged, moving an atom of O in BaCu₂O₂ by 3.8 Å, and another search could end elsewhere.", "The crystals have begun to react or mix, and the values include that. These atoms have lost at least half of their shortest bonds to their own crystal, and are bonded to the other: 2 Cu of BaCu₂O₂ (from O to Se) and 1 O of BaCu₂O₂ (from Cu to Sc).", "Alone, the slab of BaCu₂O₂ has rearranged, moving an atom of O by 2.7 Å. Its bare levels are that slab's, and the work is measured against it."]}, "run_times": ["structure search with the learned potential PET-MAD and D3 (116 atoms): 333 s on 16 vCPUs (AMD EPYC).", "r²SCAN+rVV10 potentials and edges of a bulk crystal in our DFT code, 2 runs (4 to 10 atoms): 3 to 6 s each on 16 vCPUs (AMD EPYC).", "HSE06 band edges of a bulk crystal in our DFT code, 2 runs (4 to 10 atoms): 7 to 14 s each on 16 vCPUs (AMD EPYC).", "r²SCAN+rVV10 relaxation of a slab in our DFT code, 3 runs (56 to 116 atoms): 67 to 508 s each on 16 vCPUs (Intel Xeon).", "r²SCAN+rVV10 single point of a slab in our DFT code, 3 runs (56 to 116 atoms): 57 to 352 s each on 16 vCPUs (Intel Xeon)."]}